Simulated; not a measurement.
{"formula": "Fr3Rb2IO6", "space_group": "C2/m", "property": "Bader charges", "method": {"name": "r²SCAN, with Bader's analysis of the density", "program": "our DFT code", "known_error": "In our tests on over 100 crystals, our DFT code's and VASP's mean charges of an element differed by 0.01 e in the median, and by about 0.3 e at most, in perchlorates, where our DFT code's match a calculation with all the electrons."}, "notes": ["A Bader charge is not an oxidation state: in a salt it's usually smaller, and in an alloy it also counts how the atoms share the space.", "Our own script averages the atoms' charges, and gives any maximum of the density on a bond between two like atoms of a non-metal or metalloid to those atoms.", "The values leave out spin–orbit coupling.", "The remaining notes are on the crystal's structure and ground state.", "Nearly all the compounds of Fr from which the hull is built are copies of like elements' compounds, so a missing competing phase is likelier than usual.", "The gap in r²SCAN is typically 20 to 30% too narrow, by our tests."], "structure": {"cell": {"a": 6.859, "b": 11.946, "c": 6.836, "beta": 107.77}, "sites": [["Fr", "2a", 0, 0, 0], ["Fr", "4g", 0, 0.3292, 0], ["Rb", "4h", 0, 0.167, 0.5], ["I", "2d", 0, 0.5, 0.5], ["O", "4i", 0.3325, 0, 0.6813], ["O", "8j", 0.1702, 0.3868, 0.6638]], "relaxed_in": "r²SCAN", "starting_structure": "a guess, made by putting other elements into another crystal's structure, with its cell estimated from like compounds, by learned potentials and a fit to DFT's volumes"}, "values": {"mean_charges_e": {"Fr": 0.84, "Rb": 0.84, "I": 3.51, "O": -1.29}, "mean_basin_volumes_Å3": {"Fr": 36.7, "Rb": 25.7, "I": 9.0, "O": 16.0}}, "ground_state": {"method": "r²SCAN", "program": "our DFT code", "energy_above_hull_meV_per_atom": 4, "magnetic_order": "none"}, "run_times": {"this_property": ["Our DFT code, r²SCAN single point with Bader charges (12 atoms, 160 k-points): 58 s on 4 vCPUs (Intel Xeon)."]}}